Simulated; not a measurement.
{"reaction": "Ir(acac)(CO)2 + CH3 → Ir(CH3C(O)CHC(CH2)O)(CO)2 + CH4", "what": "Abstraction in the gas: CH3 takes H from C.", "abbreviations": {"acac": "acetylacetonate, C5H7O2"}, "about": "One reaction of two uncharged molecules in the gas. The first is a precursor for atomic layer or chemical vapour deposition, a fragment of one or the product of its earlier exchanges, and the other a co-reactant, etchant, by-product or radical that it may meet. Such reactions run where doses overlap, and are only analogues of those on a surface. The reaction was listed by rule, so the same pair may react faster in another way, and its molecules may never have been made. Each is taken as a monomer, though some, such as BH3 and many of Al's, dimerise. Formulas show which atoms are joined, and no multiple bonds.", "method": {"program": "PySCF 2.15.1, in Gaussian basis sets with density fitting. Elements beyond Kr have scalar-relativistic core potentials, and lighter ones no relativity.", "search": "The learned potential OrbMol-v2 searched each molecule's shapes, conformers and spins. It sought the path from random guesses with the bonds half made, and by drawing the free molecules together, and followed each saddle down on both sides. Isomers of one complex are taken to interconvert freely.", "structures": "The lowest few forms of each molecule and the lowest path's saddles were relaxed in ωB97X-D3(BJ), in def2-TZVP with def2-SVP on C and H. So were that path's intermediates, and the reactants' complex and the deepest one where the potential binds them by over 34 kJ/mol, in one whole spin. That functional also gave the harmonic vibrations (by finite differences), the dipoles, the Mayer bond orders and the Hirshfeld charges, whose free atoms are spherical, spin-restricted Hartree–Fock ones.", "energies": "Single points on those structures in def2-TZVPD, with no counterpoise correction. ωB97M-V is the main method, and each molecule has the spin that is lowest in it. Open shells are unrestricted, and so is a singlet saddle, pair's complex or molecule with a partly filled d shell, where ωB97X-D3(BJ) finds that lower. Those states were tested for stability only in that functional, from which the others start. The d⁰ molecules of Cr, Ru and Os were tested too, unless a doubt says otherwise, but are taken as open shells only where all four functionals prefer that by 8 kJ/mol or more, since exact exchange favours it. Other singlet molecules are restricted and untested. r²SCAN has no exact exchange, and usually puts barriers too low. Spin–orbit coupling is left out, but for the levels of free O, OH and halogen atoms, which are from separate first-order PBE0 runs in our DFT code.", "thermal_terms": "Ideal gases at 1 bar, of rigid rotors with unscaled harmonic vibrations, each in one conformer. The entropy of modes under about 100 cm⁻¹ is damped by Grimme's formula. All the methods share these terms.", "rates": "Transition-state theory from the free reactants over each saddle, with Eckart's tunnelling. That is in series with their meeting, as hard spheres 5 Å across, and with the products' parting, by detailed balance with such a meeting (or for a single product, with its falling apart at kT/h). They're forward rates, in the limit of high pressure, with any complex in a steady state. An error of 10 kJ/mol changes one eightfold at 300 °C. The shared entropies' error can be tenfold too, and isn't in the spread."}, "known_errors": ["Against measurements on small molecules, ωB97M-V missed three of our five marks. Its reaction enthalpies are off by 7 kJ/mol on average (8%) in 27 cases with no transition metal, which passed, and by 20 (24%) in 14 with one, which missed. Its 16 rates of abstraction are off threefold on average, which passed. Its 12 other rates are off twentyfold, and their changes between like cases by 106%, which missed. The worst are its only two of transition metals: Ti(NMe2)4 with NH3 is ten million times too slow, for no known reason, and Fe(CO)4 with H2, which changes spin, 20,000 times too fast. Its 20 activation energies are off by 7 kJ/mol (42%), which missed. In that order CCSD(T), which lacks that Ti case, is off by 6%, 16%, elevenfold, eightfold and 21%. Four more cases have no calculated rate. Nearly all the rates are of silanes and germanes, and none is of Mo, W, Ru, Rh or Ir, nor of an exchange between centres, a silylation, an addition to an oxo or a transfer of O.", "In 47 random cases with a rate, most of them small, a separate search from other random starts gave one over ten times higher in 1 (2%), by 300,000 times, and over ten times lower in 2.", "DFT refines only the potential's lowest saddle for a stage, unless that fails. "], "molecules": {"Ir(acac)(CO)2": {"spin": "singlet", "reacting_bonds": ["C–H 1.10 Å, order 0.95"], "charges_e": ["Ir +0.09", "C -0.11"], "dipole_D": 4.24, "symmetry_number": 2}, "CH3": {"spin": "doublet", "dipole_D": 0.0, "symmetry_number": 6}, "Ir(CH3C(O)CHC(CH2)O)(CO)2": {"spin": "doublet", "charges_e": ["Ir +0.09"], "dipole_D": 4.62, "symmetry_number": 1}, "CH4": {"spin": "singlet", "reacting_bonds": ["C–H 1.10 Å, order 1.00"], "dipole_D": 0.0, "symmetry_number": 12}}, "reaction_enthalpy_at_298_K_kJ_mol": {"ωB97M-V": -43.8, "PW6B95-D3(BJ)": -52.7, "PBE0-D3(BJ)": -47.6, "r²SCAN-D4": -49.4, "range": "8.9 kJ/mol, 18% of their mean size", "signs": "agree"}, "of_which_zero_point_kJ_mol": 5.0, "reaction_entropy_at_298_K_J_mol_K": -6.9, "ωB97M-V_reaction_free_energy_at_1_bar_kJ_mol": {"100 °C": -41.3, "200 °C": -40.8, "300 °C": -40.3, "400 °C": -39.7}, "paths": [{"whole_spin": "doublet", "tries": 208, "path": "The lowest found. A lower one may exist.", "stages": [{"saddle_between": "the reactants' complex and the products' complex, by descents on the potential, whose saddle is like this one", "imaginary_mode_cm-1": "1628i", "enthalpy_over_the_free_reactants_at_298_K_kJ_mol": {"ωB97M-V": 39.1, "PW6B95-D3(BJ)": 27.0, "PBE0-D3(BJ)": 21.8, "r²SCAN-D4": 19.8, "range": "19.3 kJ/mol, 72% of their mean size", "signs": "agree"}, "of_which_zero_point_kJ_mol": -2.4, "entropy_at_298_K_J_mol_K": -128.9, "parting": ["C–H 1.29 Å, order 0.56"], "forming": ["C–H 1.41 Å, order 0.49"], "charge_on_the_first_reactants_atoms_e": -0.03, "spin_on_them": 0.45, "structure_Å": "Ir 0.00 0.00 0.00; C -0.39 -2.35 3.63; H -1.24 -1.79 4.05; H 0.52 -1.98 4.11; H -0.52 -3.42 3.84; C -0.31 -2.07 2.15; O -0.15 -0.83 1.86; C -0.42 -3.12 1.23; H -0.55 -4.12 1.62; C -0.36 -2.97 -0.17; C -0.41 -4.18 -1.03; H -0.83 -3.98 -2.02; H -0.79 -5.08 -0.55; H 0.83 -4.43 -1.29; O -0.21 -1.87 -0.80; C 0.14 0.73 -1.69; O 0.22 1.16 -2.75; C 0.19 1.68 0.75; O 0.31 2.71 1.23; C 2.19 -4.65 -1.57; H 2.56 -5.16 -0.68; H 2.56 -3.63 -1.71; H 2.18 -5.26 -2.48"}], "lowest_complexes_found": [{"what": "the reactants' complex", "enthalpy_over_the_free_reactants_at_298_K_kJ_mol": {"ωB97M-V": -4.5, "PW6B95-D3(BJ)": -4.7, "PBE0-D3(BJ)": -4.5, "r²SCAN-D4": -4.1, "range": "0.6 kJ/mol, of values near zero", "signs": "agree"}, "entropy_at_298_K_J_mol_K": -78.6, "parting": ["C–H 1.10 Å, order 0.95"], "forming": ["C–H 3.88 Å, order 0.00"], "charge_on_the_first_reactants_atoms_e": 0.01, "spin_on_them": 0.03}]}], "rates": {"°C": [100, 200, 300, 400], "log10_rate_constant_cm3_per_molecule_and_s": {"ωB97M-V": [-17.9, -17.0, -16.3, -15.8], "PW6B95-D3(BJ)": [-16.2, -15.6, -15.2, -14.8], "PBE0-D3(BJ)": [-15.6, -15.1, -14.7, -14.4], "r²SCAN-D4": [-15.3, -14.9, -14.5, -14.3], "range": [2.6, 2.1, 1.8, 1.5]}, "ωB97M-V_log10_chance_per_collision": [-8.6, -7.8, -7.1, -6.6], "ωB97M-V_limited_at_300_°C_by": "a saddle", "ωB97M-V_tunnelling_factor_at_the_highest_saddle": [7.0, 3.1, 2.1, 1.7]}, "run_times": ["search over shapes, conformers and spins, with the learned potential OrbMol-v2, 4 runs (4 to 19 atoms): 9 to 111 s each on 4 vCPUs (AMD EPYC, Intel Xeon).", "ωB97X-D3(BJ) relaxations and vibrations, and single points in four functionals, in PySCF (19 atoms): 1,615 s on 16 vCPUs (AMD EPYC).", "ωB97X-D3(BJ) relaxations and vibrations, and single points in four functionals, in PySCF, 2 runs (4 to 5 atoms): 15 to 17 s each on 4 vCPUs (AMD EPYC).", "ωB97X-D3(BJ) relaxations and vibrations, and single points in four functionals, in PySCF (18 atoms): 3,833 s on 8 vCPUs (AMD EPYC).", "search for a reaction's path, with the learned potential OrbMol-v2, 2 runs (23 atoms): 502 to 550 s each on 16 vCPUs (AMD EPYC).", "ωB97X-D3(BJ) saddle search and vibrations, and single points in four functionals, in PySCF (23 atoms): 3,290 s on 16 vCPUs (AMD EPYC).", "ωB97X-D3(BJ) relaxation of a complex, its vibrations, and single points in four functionals, in PySCF (23 atoms): 4,124 s on 16 vCPUs (AMD EPYC)."]}